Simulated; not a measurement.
{"formula": "TlBaTaS4", "space_group": "Pnma", "property": "orbital make-up of the electronic states", "method": {"name": "r²SCAN+rVV10, with Löwdin's projections of the states", "program": "our DFT code", "known_error": "In our tests on 61 crystals, our DFT code and VASP agreed within 0.05 eV on a centre and 1 point on a share nine times in ten, but another choice of orbitals often changes a share by 10 to 60% of itself, and typically moves a centre by 0.1 eV, or by 0.3 for an early metal's d and 0.7 for a metal's p."}, "notes": ["Our DFT code projects the states on free atoms' orbitals, made orthogonal by Löwdin's method, and our own script averages over energy, so counts and shares are approximate.", "A shell's centre is the mean energy of the middle 80% of its filled states, over all its element's atoms, and its marks are the means around their 10% and 90% points. Its count includes its share of the bonds, so a formally empty shell has one too.", "Energies are from the valence-band top, and states are counted down to −17 eV. A shell may have gaps between its marks, so its centre is a mean and needn't be a level. Weight in a distant band can pull a mark far out, and the centre too.", "The shares of the highest filled and the lowest empty state are means over any states that are degenerate with them. Those within 0.3 eV can differ, since a flatter band nearby can outweigh that state.", "The rest of the states lies in shells that aren't named, such as most elements' outer s, or in no orbital, as between the atoms. Most metals' empty p shells aren't projected on, so their neighbours' counts and shares take in part of that weight.", "The empty d shell of Ba is projected on for the shares, and not for the counts.", "The d shell of Ba is wide enough to take in part of the neighbours' states, so its weight in the filled states can be too high.", "These states are calculated without spin–orbit coupling, which would split Ba 5p, Ta 5d and Tl 6p.", "The remaining notes are on the crystal's structure and ground state.", "The gap in r²SCAN+rVV10 is typically 20 to 30% too narrow, by our tests.", "With spin–orbit coupling a gap in r²SCAN+rVV10 is usually too narrow, so it needn't be nearer the real one than the gap without."], "structure": {"cell": {"a": 9.235, "b": 6.956, "c": 12.46}, "sites": [["Tl", "4c", 0.1353, 0.25, 0.0691], ["Ba", "4c", 0.4749, 0.25, 0.824], ["Ta", "4c", 0.2323, 0.25, 0.4236], ["S", "4c", 0.3022, 0.25, 0.5979], ["S", "4c", 0.4866, 0.25, 0.0879], ["S", "8d", 0.1745, 0.0135, 0.8446]], "relaxed_in": "r²SCAN+rVV10", "starting_structure": "a guess, made by putting other elements into another crystal's structure, and relaxing or resizing it with learned potentials"}, "values": {"filled_shells": {"Tl 6s": {"electrons_per_atom": 1.9, "centre_eV": -3.91, "lower_mark_eV": -4.9, "upper_mark_eV": -1.0}, "Tl 6p": {"electrons_per_atom": 0.8, "centre_eV": null, "lower_mark_eV": null, "upper_mark_eV": -1.1}, "Ba 5p": {"electrons_per_atom": 6.0, "centre_eV": -11.98, "lower_mark_eV": -12.7, "upper_mark_eV": -11.1}, "Ta 5d": {"electrons_per_atom": 3.7, "centre_eV": null, "lower_mark_eV": null, "upper_mark_eV": -1.6}, "S 3p": {"electrons_per_atom": 4.7, "centre_eV": -1.81, "lower_mark_eV": -3.3, "upper_mark_eV": -0.5}}, "shares_within_0.3_eV_of_the_valence_band_top_percent": {"S 3p": 95, "Ta 5d": 1, "Ba 5d": 1, "the rest": 2}, "shares_within_0.3_eV_of_the_conduction_band_bottom_percent": {"Ta 5d": 50, "S 3p": 18, "Tl 6p": 13, "Ba 5d": 9, "the rest": 9}, "shares_of_the_highest_filled_state_percent": {"S 3p": 98, "Ta 5d": 1, "the rest": 1}, "shares_of_the_lowest_empty_state_percent": {"Ta 5d": 47, "Tl 6p": 25, "S 3p": 13, "Ba 5d": 6, "the rest": 9}}, "ground_state": {"method": "r²SCAN+rVV10", "program": "our DFT code", "energy_above_hull_meV_per_atom": 0, "magnetic_order": "none"}, "notes_on_the_results": {"notes": ["Part of Tl 6p lies far down, among the s bands, which pull its lower mark down to −12.1 eV, and can pull its centre too, which comes out at −3.89 eV, so neither is given as a value.", "Part of Ta 5d lies far down, among the s bands, which pull its lower mark down to −9.0 eV, and can pull its centre too, which comes out at −2.85 eV, so neither is given as a value.", "The highest energy at which Ba 5p holds most of the states is −11.94 eV, with no empty range between that and the next filled states.", "The remaining notes are on the crystal's structure and ground state.", "The crystal's relaxation began in space group Pna2_1 with 28 atoms in the primitive cell, and ended within 0.03 Å of the higher symmetry of space group Pnma."]}, "run_times": {"this_property": ["Our DFT code, r²SCAN+rVV10 single point with density of states, 2 runs (28 atoms, 36 k-points, 240-point k-mesh for the density of states): 5.9 to 6.1 min each on 16 vCPUs (Intel Xeon).", "Of these, the runs added for the analysis of the shells (methods run: r²SCAN+rVV10) used 97 vCPU-minutes.", "Of these, the runs added for the analysis of the band edges (methods run: r²SCAN+rVV10) used 95 vCPU-minutes.", "A calculation may also rest on runs that weren't added for it."]}}